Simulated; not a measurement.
{"title": "Ordered monolayers of R–COOH (R = 11-aminoundecyl) on bare TiN(100)", "method": "Plane-wave PAW DFT in VASP 6.6.1, at 0 K with no vibrations. rev-vdW-DF2 relaxed the structures, and r²SCAN+rVV10, optB88-vdW and BEEF-vdW are single points on those. The three vdW-DFs use VASP's recommended PAW datasets at 500 eV, and r²SCAN+rVV10 harder ones at 600 eV. The single points have real-space projectors, a dipole correction and on a metal a finer mesh of k-points than the relaxations. Smearing is Gaussian, of 0.15 eV on a metal and otherwise 0.03, and energies are extrapolated to none. At each density, rigid molecules with extended chains were packed from random starts, the learned potential PET-MAD-S with D3 relaxed and varied the best of those, and DFT relaxed the lowest few. The free molecule is the lowest of up to four conformers, with its chain extended.", "known_errors": "This kind of calculation missed our marks against measured monolayers, each of which was compared at its measured density, or else at the one with the lowest energy per molecule. For 33 layers the change of work function was off by 0.5 to 0.6 eV (69 to 87%, by the functional), mostly too negative, which is about as poor as guessing one value. Only 8 of those were measured from a clean face, and there rev-vdW-DF2 was off by 0.4 eV (56%). The tilts of 22 were off by 23° (109%), mostly too large. The thicknesses of 13 were off by 18%, and the densities of 18 by 19%, both mostly too small. The energies are unchecked. A second, harder search of 55 random layers found a packing over 0.1 eV lower for 3 of them, by up to 0.3 eV (16%). It moved their changes of work function, which depend strongly on the packing, by about 0.14 eV (12%) on average, and by up to 1.6 eV. Finer k-points moved 16 layers' energies by at most 0.02 eV (0.3% on average). The layer is a perfect crystal with at most three molecules in its cell, on a flat face. So small a cell can space the heads unevenly, which overstates a layer's crowding. A real layer has disordered chains, domains and pinholes, and may rebuild the face, as thiolates do on Cu, Ag and Au by binding adatoms. The search started from the stated form of the head, with acidic protons free to move, so another form may be lower. No barrier to forming the layer, or to its falling apart, was calculated. The energies leave out the entropy that a gas loses on binding, and any solvent, so they don't by themselves say which density forms. ", "face": {"name": "bare TiN(100)", "made": "The slab was cut from the bulk crystal, with 4 atomic layers. The lowest 2 are held at the bulk's places. It keeps the lattice constants of r²SCAN+rVV10, and was relaxed again in each layer's own cell."}, "molecule": {"formula": "C₁₂H₂₅NO₂", "smiles": "OC(=O)CCCCCCCCCCCN", "R": "11-aminoundecyl"}, "equation": "R–COOH → RCOO* + ½ H₂", "notation": "* marks what is on the face, and a negative energy is downhill from the clean face and the gas. A tilt is from the face's normal, and the thickness runs from the clean face's highest atom to each molecule's highest, both other than H, and is averaged over the cell's molecules. The change of work function is that of the vacuum level over the face, against that under the slab.", "layers": [{"molecules_per_nm²": 4.48, "area_per_molecule_Å²": 22.3, "molecules_in_the_cell": 2, "k_points": "6×6", "energy_of_the_equation_per_molecule_eV": {"rev-vdW-DF2": -3.24, "r²SCAN+rVV10": -3.5, "optB88-vdW": -3.82, "BEEF-vdW": -2.89}, "energy_per_area_in_rev-vdW-DF2_eV_per_nm²": -14.5, "change_of_work_function_eV": {"rev-vdW-DF2": -0.74, "r²SCAN+rVV10": -0.63, "optB88-vdW": -0.69, "BEEF-vdW": -0.56}, "work_function_of_the_clean_slab_eV": {"rev-vdW-DF2": 3.19, "r²SCAN+rVV10": 2.78, "optB88-vdW": 3.18, "BEEF-vdW": 3.14}, "tilt_of_each_tail_degrees": [38, 38], "thickness_Å": 14.6, "gauche_bonds_within_the_cell's_tails": 0, "each_molecule's_bonds_to_the_face_Å": ["O–Ti 2.06, O–Ti 2.09", "O–Ti 2.06, O–Ti 2.09"], "packings_relaxed_with_the_potential": 80, "DFT's_other_packings_above_it_eV_per_molecule": [0.01, 0.02]}, {"molecules_per_nm²": 3.74, "area_per_molecule_Å²": 26.8, "molecules_in_the_cell": 1, "k_points": "7×10", "energy_of_the_equation_per_molecule_eV": {"rev-vdW-DF2": -3.23, "r²SCAN+rVV10": -3.51, "optB88-vdW": -3.8, "BEEF-vdW": -2.94}, "energy_per_area_in_rev-vdW-DF2_eV_per_nm²": -12.1, "change_of_work_function_eV": {"rev-vdW-DF2": -0.32, "r²SCAN+rVV10": -0.22, "optB88-vdW": -0.27, "BEEF-vdW": -0.17}, "work_function_of_the_clean_slab_eV": {"rev-vdW-DF2": 3.2, "r²SCAN+rVV10": 2.8, "optB88-vdW": 3.2, "BEEF-vdW": 3.15}, "tilt_of_each_tail_degrees": [48], "thickness_Å": 12.7, "gauche_bonds_within_the_cell's_tails": 0, "each_molecule's_bonds_to_the_face_Å": ["O–Ti 2.07, O–Ti 2.08"], "packings_relaxed_with_the_potential": 75, "DFT's_other_packings_above_it_eV_per_molecule": [0.04, 0.07]}, {"molecules_per_nm²": 3.2, "area_per_molecule_Å²": 31.2, "molecules_in_the_cell": 2, "k_points": "5×6", "energy_of_the_equation_per_molecule_eV": {"rev-vdW-DF2": -3.16, "r²SCAN+rVV10": -3.44, "optB88-vdW": -3.71, "BEEF-vdW": -2.83}, "energy_per_area_in_rev-vdW-DF2_eV_per_nm²": -10.1, "change_of_work_function_eV": {"rev-vdW-DF2": 0.31, "r²SCAN+rVV10": 0.41, "optB88-vdW": 0.35, "BEEF-vdW": 0.44}, "work_function_of_the_clean_slab_eV": {"rev-vdW-DF2": 3.18, "r²SCAN+rVV10": 2.79, "optB88-vdW": 3.19, "BEEF-vdW": 3.14}, "tilt_of_each_tail_degrees": [53, 58], "thickness_Å": 11.2, "gauche_bonds_within_the_cell's_tails": 0, "each_molecule's_bonds_to_the_face_Å": ["O–Ti 2.07, O–Ti 2.10", "O–Ti 2.06, O–Ti 2.11"], "packings_relaxed_with_the_potential": 80, "DFT's_other_packings_above_it_eV_per_molecule": [0.09, 0.09]}], "between_the_densities": {"molecules_per_nm²_with_the_lowest_energy_per_molecule": {"rev-vdW-DF2": 4.48, "r²SCAN+rVV10": 3.74, "optB88-vdW": 4.48, "BEEF-vdW": 3.74}, "one_density_is_within_0.05_eV_of_the_lowest_in_every_method": true, "energy_of_each_added_molecule_eV": {"from 3.20 to 3.74 per nm²": {"rev-vdW-DF2": -3.7, "r²SCAN+rVV10": -3.9, "optB88-vdW": -4.4, "BEEF-vdW": -3.6}, "from 3.74 to 4.48 per nm²": {"rev-vdW-DF2": -3.3, "r²SCAN+rVV10": -3.4, "optB88-vdW": -3.9, "BEEF-vdW": -2.6}}, "note": "An added molecule's energy is a small difference between two layers, which magnifies their errors several times."}, "structure_of_one_layer": {"molecules_per_nm²": 4.48, "cell_Å": [[5.799, 3.314, 0.0], [-3.314, 5.799, 0.0], [0.0, 0.0, 42.0]], "atoms_Å": ["Ti -0.41 2.07 1.00 held", "N 1.66 2.49 1.00 held", "Ti 1.66 2.49 3.11 held", "N 3.73 2.90 3.11 held", "Ti 3.72 2.87 5.23", "N -0.00 0.00 5.26", "Ti 0.00 -0.02 7.39", "N 2.92 7.03 7.32", "Ti 1.24 4.56 1.00 held", "N 3.31 4.97 1.00 held", "Ti 3.31 4.97 3.11 held", "N -0.41 2.07 3.11 held", "Ti -0.39 2.06 5.23", "N 1.66 2.49 5.26", "Ti 1.64 2.49 7.38", "N -1.24 6.21 7.38", "Ti 2.90 7.04 1.00 held", "N -0.83 4.14 1.00 held", "Ti -0.83 4.14 3.11 held", "N 1.24 4.56 3.11 held", "Ti 1.22 4.56 5.23", "N 3.31 4.97 5.24", "Ti 3.31 4.97 7.21", "N 3.70 2.91 7.31", "Ti -1.24 6.21 1.00 held", "N 0.83 6.63 1.00 held", "Ti 0.83 6.63 3.11 held", "N 2.90 7.04 3.11 held", "Ti 2.91 7.07 5.23", "N -0.83 4.14 5.27", "Ti -0.81 4.14 7.39", "N -0.43 2.05 7.31", "Ti 3.73 2.90 1.00 held", "N 0.00 0.00 1.00 held", "Ti 0.00 0.00 3.11 held", "N -1.24 6.21 3.11 held", "Ti -1.24 6.21 5.24", "N 0.83 6.63 5.26", "Ti 0.83 6.64 7.38", "N 1.26 4.58 7.32", "O 1.38 2.70 9.42", "C 0.35 3.18 10.01", "O -0.58 3.83 9.44", "C 0.25 2.91 11.50", "C -1.16 2.88 12.07", "C -1.17 2.33 13.49", "C -2.56 2.19 14.11", "C -2.53 1.57 15.51", "C -3.91 1.40 16.13", "C -3.88 0.78 17.52", "C -5.27 0.60 18.13", "C -5.25 -0.01 19.53", "C -6.65 -0.16 20.12", "C -6.66 -0.78 21.52", "N -8.04 -0.91 22.01", "H 0.86 3.68 12.01", "H 0.76 1.95 11.68", "H -1.60 3.90 12.04", "H -1.80 2.25 11.42", "H -0.67 1.34 13.49", "H -0.55 2.98 14.14", "H -3.05 3.18 14.15", "H -3.19 1.56 13.45", "H -2.02 0.59 15.46", "H -1.91 2.20 16.17", "H -4.53 0.76 15.46", "H -4.42 2.38 16.17", "H -3.37 -0.21 17.48", "H -3.27 1.41 18.19", "H -5.78 1.58 18.17", "H -5.89 -0.03 17.46", "H -4.76 -1.00 19.50", "H -4.63 0.62 20.20", "H -7.28 -0.79 19.46", "H -7.14 0.83 20.17", "H -6.20 -1.78 21.48", "H -6.01 -0.16 22.19", "H -8.05 -1.31 22.95", "H -8.48 0.01 22.08", "O -3.63 5.57 9.44", "C -4.31 4.64 10.00", "O -4.77 3.61 9.41", "C -4.65 4.82 11.47", "C -5.45 3.68 12.09", "C -5.95 4.02 13.49", "C -6.80 2.92 14.12", "C -7.33 3.27 15.51", "C -8.19 2.16 16.12", "C -8.71 2.50 17.52", "C -9.56 1.39 18.13", "C -10.08 1.71 19.53", "C -10.91 0.57 20.12", "C -11.44 0.87 21.52", "N -12.25 -0.26 22.01", "H -5.23 5.77 11.52", "H -3.72 5.02 12.02", "H -6.31 3.45 11.43", "H -4.83 2.77 12.12", "H -5.09 4.23 14.16", "H -6.54 4.96 13.46", "H -7.66 2.70 13.45", "H -6.21 1.98 14.17", "H -6.47 3.48 16.18", "H -7.92 4.20 15.45", "H -7.60 1.23 16.17", "H -9.04 1.95 15.45", "H -7.85 2.72 18.19", "H -9.30 3.43 17.47", "H -10.42 1.18 17.46", "H -8.96 0.45 18.16", "H -9.22 1.93 20.19", "H -10.69 2.63 19.49", "H -10.30 -0.35 20.15", "H -11.77 0.35 19.46", "H -10.58 1.12 22.18", "H -12.08 1.76 21.49", "H -11.67 -1.10 22.07", "H -12.60 -0.07 22.95"]}, "run_times": ["rev-vdW-DF2 relaxation of a molecule in VASP, with the learned potential PET-MAD-S choosing the steps, 4 runs (40 atoms): 413 to 710 s each on 32 vCPUs (AMD EPYC).", "single points of a molecule in VASP, in rev-vdW-DF2, optB88-vdW, BEEF-vdW (40 atoms): 403 s on 32 vCPUs (AMD EPYC).", "single points of a molecule in VASP, in r²SCAN+rVV10 (40 atoms): 437 s on 32 vCPUs (AMD EPYC).", "rev-vdW-DF2 relaxation of a molecule in VASP, with the learned potential PET-MAD-S choosing the steps (2 atoms): 160 s on 8 vCPUs (AMD EPYC).", "single points of a molecule in VASP, in rev-vdW-DF2, optB88-vdW, BEEF-vdW (2 atoms): 206 s on 8 vCPUs (AMD EPYC).", "single points of a molecule in VASP, in r²SCAN+rVV10 (2 atoms): 183 s on 8 vCPUs (AMD EPYC).", "search over packings with the learned potential PET-MAD-S and D3, 2 runs (118 to 134 atoms): 682 to 1,181 s each on 32 vCPUs (AMD EPYC).", "rev-vdW-DF2 relaxation in VASP, with the learned potential PET-MAD-S choosing the steps, 13 runs (56 to 134 atoms): 1,204 to 16,055 s each on 32 vCPUs (AMD EPYC, Intel Xeon).", "rev-vdW-DF2 relaxation in VASP, with the learned potential PET-MAD-S choosing the steps, 5 runs (24 to 40 atoms): 1,308 to 7,498 s each on 16 vCPUs (AMD EPYC, Intel Xeon).", "single points in VASP, in rev-vdW-DF2, optB88-vdW, BEEF-vdW, 5 runs (56 to 134 atoms): 2,022 to 8,047 s each on 32 vCPUs (AMD EPYC, Intel Xeon).", "single points in VASP, in rev-vdW-DF2, optB88-vdW, BEEF-vdW, 3 runs (24 to 40 atoms): 1,987 to 7,409 s each on 16 vCPUs (AMD EPYC).", "single points in VASP, in r²SCAN+rVV10, 6 runs (24 to 134 atoms): 3,061 to 14,527 s each on 32 vCPUs (AMD EPYC, Intel Xeon).", "single points in VASP, in rev-vdW-DF2, with spin, 3 runs (63 to 134 atoms): 848 to 3,019 s each on 32 vCPUs (AMD EPYC).", "search over packings with the learned potential PET-MAD-S and D3 (63 atoms): 391 s on 16 vCPUs (Intel Xeon)."]}